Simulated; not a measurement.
{"material": "amorphous Si₅₈La₂₄Al₁₈ oxide", "family": "silicate, aluminate and oxynitride glasses", "design": {"Al": 18, "Mg": 0, "Sr": 0, "La": 24, "Y": 0, "Sc": 0, "Ta": 0, "Ti": 0, "nitrogen": 0}, "nominal_atomic_percent": {"Si": 20.79, "La": 8.6, "Al": 6.45, "O": 64.16}, "method": "One small cell of this glass, which a learned potential quenched from the melt. r²SCAN in the DFT code relaxed the atoms without spin, in a cell whose volume the potential had set, and HSE06 was run on the result. A gap lies between a cell's highest filled and lowest empty levels at Γ, so tail and defect states count. The formation energy is from the elements' crystals and O₂ and N₂ molecules, with no correction. The quench is many orders of magnitude faster than any real melt's, and the glass has no hydrogen or pores, so a deposited film may be denser or lighter. This composition may crystallise or unmix when it is really melted.", "check_against_measurements": "None of these values has been checked against measurements.", "atoms_in_the_cell": {"Al": 5, "La": 7, "O": 52, "Si": 17}, "shows_crystalline_order": false, "formation_energy_ev_per_atom": -3.166, "r2scan_gap_ev": 4.452, "hse06_gap_ev": 5.995, "relaxation": {"converged": true, "steps": 7, "energy_change_ev": -0.097, "largest_force_left_ev_per_angstrom": 0.034}, "structure_from_the_learned_potential": {"cubic_cell_side_angstrom": 10.591, "positions_angstrom": {"Al": [[5.73, 5.779, 2.906], [5.948, 8.671, 4.331], [6.99, 8.904, 7.484], [0.322, 5.623, 0.119], [4.237, 9.97, 5.794]], "La": [[10.44, 10.128, 5.669], [2.067, 2.901, 1.754], [5.681, 3.857, 10.53], [5.24, 5.234, 6.118], [3.325, 9.911, 2.121], [9.882, 9.112, 9.049], [6.19, 1.582, 7.349]], "O": [[7.106, 9.248, 3.174], [5.604, 6.964, 4.181], [0.767, 7.235, 10.12], [7.806, 7.889, 8.978], [6.79, 5.983, 1.534], [9.289, 5.569, 0.635], [2.742, 6.895, 8.372], [3.191, 9.447, 7.038], [8.261, 2.703, 3.725], [6.318, 4.511, 3.971], [1.091, 5.308, 7.153], [7.289, 3.614, 6.758], [1.951, 2.978, 7.942], [10.14, 2.134, 1.901], [4.63, 3.183, 8.11], [1.411, 9.004, 4.347], [7.368, 10.145, 0.587], [6.617, 7.119, 7.007], [2.68, 7.28, 2.944], [9.408, 10.241, 2.308], [5.866, 1.998, 4.384], [8.822, 6.049, 3.161], [8.585, 7.98, 1.35], [2.255, 9.275, 9.51], [2.576, 6.912, 5.69], [0.523, 6.465, 4.234], [6.356, 1.658, 9.751], [9.197, 5.036, 5.487], [10.58, 4.009, 3.508], [3.227, 7.331, 0.438], [4.115, 1.124, 5.872], [10.072, 0.29, 10.418], [6.309, 2.929, 1.89], [5.969, 9.459, 6.016], [3.299, 3.01, 10.353], [1.409, 0.519, 1.615], [8.541, 9.732, 7.089], [6.177, 10.006, 8.686], [4.352, 9.443, 4.127], [6.191, 5.557, 9.05], [0.58, 4.333, 9.625], [3.924, 3.683, 5.083], [4.217, 5.336, 1.994], [10.486, 1.5, 4.498], [0.901, 0.03, 7.701], [1.636, 5.374, 1.346], [8.614, 5.563, 7.976], [9.94, 3.392, 7.427], [3.399, 1.732, 3.272], [0.547, 7.949, 7.182], [4.792, 10.398, 0.485], [3.308, 0.927, 8.674]], "Si": [[9.826, 2.528, 3.487], [6.128, 0.089, 10.22], [0.725, 4.014, 8.067], [2.942, 6.284, 1.683], [10.388, 0.572, 1.356], [8.735, 4.353, 6.884], [7.315, 6.465, 8.373], [3.271, 2.556, 8.768], [1.669, 6.816, 7.093], [9.93, 5.398, 4.118], [2.398, 10.262, 8.168], [2.291, 7.671, 9.721], [6.714, 3.022, 3.421], [1.793, 7.457, 4.333], [8.036, 9.424, 1.881], [4.218, 2.18, 4.613], [8.358, 6.387, 1.634]]}}, "structure_relaxed_by_dft": {"cubic_cell_side_angstrom": 10.591, "positions_angstrom": {"Al": [[5.754, 5.787, 2.916], [5.945, 8.682, 4.322], [7.005, 8.89, 7.476], [0.326, 5.616, 0.127], [4.225, 9.955, 5.783]], "La": [[10.473, 10.15, 5.68], [2.071, 2.87, 1.752], [5.704, 3.86, 10.491], [5.246, 5.184, 6.149], [3.322, 9.893, 2.097], [9.875, 9.101, 9.046], [6.199, 1.532, 7.351]], "O": [[7.093, 9.252, 3.151], [5.588, 6.977, 4.176], [0.765, 7.219, 10.112], [7.804, 7.883, 8.974], [6.811, 6.021, 1.542], [9.305, 5.583, 0.683], [2.749, 6.885, 8.384], [3.211, 9.436, 7.056], [8.239, 2.687, 3.694], [6.328, 4.52, 3.995], [1.091, 5.311, 7.172], [7.301, 3.602, 6.78], [1.957, 2.969, 7.935], [10.16, 2.167, 1.878], [4.628, 3.176, 8.084], [1.422, 8.991, 4.348], [7.374, 10.141, 0.561], [6.648, 7.118, 6.972], [2.682, 7.237, 2.977], [9.384, 10.291, 2.308], [5.851, 1.996, 4.361], [8.797, 6.114, 3.202], [8.618, 8.007, 1.353], [2.239, 9.264, 9.516], [2.588, 6.912, 5.71], [0.514, 6.462, 4.274], [6.328, 1.64, 9.741], [9.157, 5.048, 5.511], [10.524, 4.033, 3.508], [3.21, 7.337, 0.463], [4.094, 1.11, 5.855], [10.058, 0.312, 10.41], [6.277, 2.988, 1.885], [5.971, 9.472, 6.008], [3.313, 3.003, 10.341], [1.397, 0.506, 1.607], [8.548, 9.737, 7.084], [6.176, 9.996, 8.683], [4.344, 9.448, 4.108], [6.19, 5.542, 8.988], [0.587, 4.326, 9.632], [3.911, 3.664, 5.087], [4.239, 5.348, 1.991], [10.489, 1.52, 4.468], [0.915, 0.051, 7.715], [1.657, 5.346, 1.348], [8.629, 5.559, 8.004], [9.946, 3.39, 7.429], [3.403, 1.715, 3.254], [0.549, 7.948, 7.174], [4.798, 10.379, 0.496], [3.331, 0.92, 8.673]], "Si": [[9.812, 2.537, 3.468], [6.123, 0.071, 10.215], [0.732, 4.004, 8.07], [2.946, 6.267, 1.7], [10.373, 0.592, 1.336], [8.734, 4.355, 6.913], [7.32, 6.474, 8.349], [3.277, 2.547, 8.759], [1.672, 6.821, 7.104], [9.898, 5.414, 4.143], [2.406, 10.26, 8.178], [2.287, 7.661, 9.728], [6.69, 3.034, 3.415], [1.793, 7.445, 4.357], [8.037, 9.445, 1.868], [4.21, 2.165, 4.603], [8.373, 6.427, 1.662]]}}, "run_times": ["a learned potential's quench at 7 K/ps in LAMMPS, 4 melts to a run, 4 runs (399 atoms): 4,642 to 4,747 s each on 4 vCPUs (Intel Xeon).", "a learned potential's quench of 6 small cells in LAMMPS (81 atoms): 253 s on 4 vCPUs (Intel Xeon).", "r²SCAN relaxation, 6 runs (78 to 81 atoms): 21 to 80 s each on 16 vCPUs (AMD EPYC, Intel Xeon).", "r²SCAN single point, 6 runs (78 to 81 atoms): 6 to 12 s each on 16 vCPUs (AMD EPYC, Intel Xeon).", "HSE06 single point, 6 runs (78 to 81 atoms): 12 to 26 s each on 16 vCPUs (AMD EPYC, Intel Xeon)."]}